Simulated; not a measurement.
{"title": "Ordered monolayers of R–COOH (R = butyl) on bare Mo(110)", "method": "Plane-wave PAW DFT in VASP 6.6.1, at 0 K with no vibrations. rev-vdW-DF2 relaxed the structures, and r²SCAN+rVV10, optB88-vdW and BEEF-vdW are single points on those. The three vdW-DFs use VASP's recommended PAW datasets at 500 eV, and r²SCAN+rVV10 harder ones at 600 eV. The single points have real-space projectors, a dipole correction and on a metal a finer mesh of k-points than the relaxations. Smearing is Gaussian, of 0.15 eV on a metal and otherwise 0.03, and energies are extrapolated to none. At each density, rigid molecules with extended chains were packed from random starts, the learned potential PET-MAD-S with D3 relaxed and varied the best of those, and DFT relaxed the lowest few. The free molecule is the lowest of up to four conformers, with its chain extended. A second search on the potential began from the lowest arrangements of the heads and their protons that it had found with ethyl tails.", "known_errors": "This kind of calculation missed our marks against measured monolayers, each of which was compared at its measured density, or else at the one with the lowest energy per molecule. For 33 layers the change of work function was off by 0.5 to 0.6 eV (69 to 87%, by the functional), mostly too negative, which is about as poor as guessing one value. Only 8 of those were measured from a clean face, and there rev-vdW-DF2 was off by 0.4 eV (56%). The tilts of 22 were off by 23° (109%), mostly too large. The thicknesses of 13 were off by 18%, and the densities of 18 by 19%, both mostly too small. The energies are unchecked. A second, harder search of 55 random layers found a packing over 0.1 eV lower for 3 of them, by up to 0.3 eV (16%). It moved their changes of work function, which depend strongly on the packing, by about 0.14 eV (12%) on average, and by up to 1.6 eV. Finer k-points moved 16 layers' energies by at most 0.02 eV (0.3% on average). The layer is a perfect crystal with at most three molecules in its cell, on a flat face. So small a cell can space the heads unevenly, which overstates a layer's crowding. A real layer has disordered chains, domains and pinholes, and may rebuild the face, as thiolates do on Cu, Ag and Au by binding adatoms. The search started from the stated form of the head, with acidic protons free to move, so another form may be lower. No barrier to forming the layer, or to its falling apart, was calculated. The energies leave out the entropy that a gas loses on binding, and any solvent, so they don't by themselves say which density forms. ", "face": {"name": "bare Mo(110)", "made": "The slab was cut from the bulk crystal, with 4 atomic layers. The lowest 2 are held at the bulk's places. It keeps the lattice constants of r²SCAN+rVV10, and was relaxed again in each layer's own cell."}, "molecule": {"formula": "C₅H₁₀O₂", "smiles": "OC(=O)CCCC", "R": "butyl"}, "equation": "R–COOH → RCOO* + ½ H₂", "notation": "* marks what is on the face, and a negative energy is downhill from the clean face and the gas. A tilt is from the face's normal, and the thickness runs from the clean face's highest atom to each molecule's highest, both other than H, and is averaged over the cell's molecules. The change of work function is that of the vacuum level over the face, against that under the slab.", "layers": [{"molecules_per_nm²": 4.77, "area_per_molecule_Å²": 21.0, "molecules_in_the_cell": 1, "k_points": "9×10", "energy_of_the_equation_per_molecule_eV": {"rev-vdW-DF2": -2.55, "r²SCAN+rVV10": -2.7, "optB88-vdW": -2.71, "BEEF-vdW": -1.88}, "energy_per_area_in_rev-vdW-DF2_eV_per_nm²": -12.1, "change_of_work_function_eV": {"rev-vdW-DF2": -0.91, "r²SCAN+rVV10": -0.94, "optB88-vdW": -0.84, "BEEF-vdW": -0.73}, "work_function_of_the_clean_slab_eV": {"rev-vdW-DF2": 4.83, "r²SCAN+rVV10": 4.76, "optB88-vdW": 4.84, "BEEF-vdW": 4.79}, "tilt_of_each_tail_degrees": [45], "thickness_Å": 6.0, "gauche_bonds_within_the_cell's_tails": 0, "each_molecule's_bonds_to_the_face_Å": ["O–Mo 2.13, O–Mo 2.14, O–Mo 2.18, O–Mo 2.22, C–Mo 2.37, C–Mo 2.53"], "packings_relaxed_with_the_potential": 217, "DFT's_other_packings_above_it_eV_per_molecule": [0.0, 0.09], "notes_on_the_results": {"doubts": ["A carboxylate has bent over, and binds through its carbon too, with two single C–O bonds. Its dipole is unlike the upright form's."]}}, {"molecules_per_nm²": 4.09, "area_per_molecule_Å²": 24.5, "molecules_in_the_cell": 2, "k_points": "5×8", "energy_of_the_equation_per_molecule_eV": {"rev-vdW-DF2": -2.57, "r²SCAN+rVV10": -2.7, "optB88-vdW": -2.72, "BEEF-vdW": -1.93}, "energy_per_area_in_rev-vdW-DF2_eV_per_nm²": -10.5, "change_of_work_function_eV": {"rev-vdW-DF2": -0.8, "r²SCAN+rVV10": -0.84, "optB88-vdW": -0.74, "BEEF-vdW": -0.63}, "work_function_of_the_clean_slab_eV": {"rev-vdW-DF2": 4.84, "r²SCAN+rVV10": 4.77, "optB88-vdW": 4.85, "BEEF-vdW": 4.79}, "tilt_of_each_tail_degrees": [54, 49], "thickness_Å": 5.5, "gauche_bonds_within_the_cell's_tails": 0, "each_molecule's_bonds_to_the_face_Å": ["O–Mo 2.14, O–Mo 2.16, O–Mo 2.18, O–Mo 2.20, C–Mo 2.29, C–Mo 2.64", "O–Mo 2.13, O–Mo 2.17, O–Mo 2.17, O–Mo 2.27, C–Mo 2.34, C–Mo 2.47"], "packings_relaxed_with_the_potential": 238, "DFT's_other_packings_above_it_eV_per_molecule": [0.06, 0.11], "notes_on_the_results": {"doubts": ["A carboxylate has bent over, and binds through its carbon too, with two single C–O bonds. Its dipole is unlike the upright form's."]}}, {"molecules_per_nm²": 3.58, "area_per_molecule_Å²": 28.0, "molecules_in_the_cell": 1, "k_points": "8×8", "energy_of_the_equation_per_molecule_eV": {"rev-vdW-DF2": -2.64, "r²SCAN+rVV10": -2.78, "optB88-vdW": -2.77, "BEEF-vdW": -2.02}, "energy_per_area_in_rev-vdW-DF2_eV_per_nm²": -9.4, "change_of_work_function_eV": {"rev-vdW-DF2": -0.94, "r²SCAN+rVV10": -1.0, "optB88-vdW": -0.88, "BEEF-vdW": -0.76}, "work_function_of_the_clean_slab_eV": {"rev-vdW-DF2": 4.86, "r²SCAN+rVV10": 4.76, "optB88-vdW": 4.85, "BEEF-vdW": 4.79}, "tilt_of_each_tail_degrees": [58], "thickness_Å": 5.1, "gauche_bonds_within_the_cell's_tails": 0, "each_molecule's_bonds_to_the_face_Å": ["O–Mo 2.12, O–Mo 2.18, O–Mo 2.18, O–Mo 2.21, C–Mo 2.31, C–Mo 2.49"], "packings_relaxed_with_the_potential": 211, "DFT's_other_packings_above_it_eV_per_molecule": [0.02, 0.05], "notes_on_the_results": {"doubts": ["A carboxylate has bent over, and binds through its carbon too, with two single C–O bonds. Its dipole is unlike the upright form's."]}}], "between_the_densities": {"molecules_per_nm²_with_the_lowest_energy_per_molecule": {"rev-vdW-DF2": 3.58, "r²SCAN+rVV10": 3.58, "optB88-vdW": 3.58, "BEEF-vdW": 3.58}, "one_density_is_within_0.05_eV_of_the_lowest_in_every_method": true, "energy_of_each_added_molecule_eV": {"from 3.58 to 4.09 per nm²": {"rev-vdW-DF2": -2.1, "r²SCAN+rVV10": -2.1, "optB88-vdW": -2.4, "BEEF-vdW": -1.3}, "from 4.09 to 4.77 per nm²": {"rev-vdW-DF2": -2.4, "r²SCAN+rVV10": -2.7, "optB88-vdW": -2.6, "BEEF-vdW": -1.6}}, "note": "An added molecule's energy is a small difference between two layers, which magnifies their errors several times."}, "structure_of_one_layer": {"molecules_per_nm²": 4.77, "cell_Å": [[0.908, 5.134, 0.0], [-3.63, 2.567, 0.0], [0.0, 0.0, 36.0]], "atoms_Å": ["Mo -2.72 3.85 1.00 held", "Mo -1.82 5.13 3.22 held", "Mo -1.81 1.28 5.47", "Mo -0.97 2.58 7.59", "Mo 0.00 3.85 1.00 held", "Mo 0.00 0.00 3.22 held", "Mo -2.74 3.85 5.44", "Mo -1.80 5.12 7.54", "Mo -1.82 1.28 1.00 held", "Mo -0.91 2.57 3.22 held", "Mo 0.01 3.86 5.44", "Mo -0.02 -0.03 7.80", "O -2.17 6.23 9.33", "C -1.09 7.05 9.63", "O 0.15 6.52 9.34", "C -1.23 7.69 10.99", "C -0.10 8.59 11.48", "C -0.37 9.03 12.92", "C 0.75 9.86 13.54", "H -1.36 6.84 11.69", "H -2.18 8.25 10.99", "H 0.87 8.05 11.42", "H 0.00 9.47 10.82", "H -1.32 9.59 12.95", "H -0.54 8.13 13.55", "H 0.48 10.19 14.56", "H 1.69 9.29 13.61", "H 0.96 10.77 12.95"]}, "run_times": ["rev-vdW-DF2 relaxation of a molecule in VASP, with the learned potential PET-MAD-S choosing the steps, 2 runs (17 atoms): 191 to 204 s each on 32 vCPUs (AMD EPYC).", "single points of a molecule in VASP, in rev-vdW-DF2, optB88-vdW, BEEF-vdW (17 atoms): 233 s on 32 vCPUs (AMD EPYC).", "single points of a molecule in VASP, in r²SCAN+rVV10 (17 atoms): 247 s on 32 vCPUs (Intel Xeon).", "rev-vdW-DF2 relaxation of a molecule in VASP, with the learned potential PET-MAD-S choosing the steps (2 atoms): 160 s on 8 vCPUs (AMD EPYC).", "single points of a molecule in VASP, in rev-vdW-DF2, optB88-vdW, BEEF-vdW (2 atoms): 206 s on 8 vCPUs (AMD EPYC).", "single points of a molecule in VASP, in r²SCAN+rVV10 (2 atoms): 183 s on 8 vCPUs (AMD EPYC).", "search over packings with the learned potential PET-MAD-S and D3, 12 runs (22 to 32 atoms): 124 to 296 s each on 16 vCPUs (AMD EPYC, Intel Xeon).", "rev-vdW-DF2 relaxation in VASP, with the learned potential PET-MAD-S choosing the steps, 13 runs (12 to 32 atoms): 670 to 2,983 s each on 16 vCPUs (AMD EPYC, Intel Xeon).", "single points in VASP, in rev-vdW-DF2, optB88-vdW, BEEF-vdW, 7 runs (12 to 32 atoms): 1,520 to 3,594 s each on 16 vCPUs (AMD EPYC, Intel Xeon).", "single points in VASP, in r²SCAN+rVV10, 6 runs (12 to 60 atoms): 1,664 to 7,915 s each on 32 vCPUs (AMD EPYC).", "single points in VASP, in rev-vdW-DF2, with spin, 2 runs (28 to 32 atoms): 835 to 1,170 s each on 16 vCPUs (AMD EPYC).", "search over packings with the learned potential PET-MAD-S and D3, 6 runs (48 to 60 atoms): 302 to 1,008 s each on 32 vCPUs (AMD EPYC).", "rev-vdW-DF2 relaxation in VASP, with the learned potential PET-MAD-S choosing the steps, 3 runs (60 atoms): 3,245 to 5,988 s each on 32 vCPUs (AMD EPYC).", "single points in VASP, in rev-vdW-DF2, optB88-vdW, BEEF-vdW (60 atoms): 3,203 s on 32 vCPUs (AMD EPYC).", "single points in VASP, in rev-vdW-DF2, with spin (60 atoms): 857 s on 32 vCPUs (AMD EPYC)."]}